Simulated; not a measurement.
{"material": "amorphous Ge₂₉Si₁₆Sb₈S₂₈.₇Te₁₈.₃", "family": "chalcogenide glasses", "design": {"Ge": 29, "As": 0, "Sb": 8, "Si": 16, "Ga": 0, "chalcogens": {"S": 61, "Te": 39}}, "nominal_atomic_percent": {"Ge": 29, "Si": 16, "Sb": 8, "S": 28.67, "Te": 18.33}, "method": "One small cell of this glass, which a learned potential quenched from the melt. r²SCAN-D3 in the DFT code relaxed the atoms without spin, in a cell whose volume the potential had set, and HSE06 was run on the result. A gap lies between a cell's highest filled and lowest empty levels at Γ. The gap without tail states leaves about four orbitals per hundred atoms out of each band. The formation energy is from the elements' crystals, with no correction. The quench is many orders of magnitude faster than any real melt's, and the glass has no hydrogen or pores, so a deposited film may be denser or lighter. This composition may crystallise or unmix when it is really melted. In tests r²SCAN-D3 lowered the potential's resting cells by 20 to 75 meV/atom, so the potential's structures are approximate.", "check_against_measurements": "None of these values has been checked against measurements.", "atoms_in_the_cell": {"Ge": 23, "S": 22, "Sb": 6, "Si": 12, "Te": 14}, "shows_crystalline_order": false, "formation_energy_ev_per_atom": -0.122, "r2scan_gap_ev": 0.464, "r2scan_gap_without_tail_states_ev": 1.308, "hse06_gap_ev": 0.741, "hse06_gap_without_tail_states_ev": 1.657, "relaxation": {"converged": true, "steps": 15, "energy_change_ev": -2.329, "largest_force_left_ev_per_angstrom": 0.048}, "structure_from_the_learned_potential": {"cubic_cell_side_angstrom": 13.213, "positions_angstrom": {"Ge": [[3.499, 6.209, 8.874], [1.461, 10.041, 4.656], [13.041, 7.886, 9.799], [5.797, 7.714, 5.876], [0.417, 5.428, 3.296], [11.785, 3.422, 7.48], [7.287, 8.47, 11.55], [11.093, 7.956, 11.398], [1.324, 3.105, 12.828], [5.924, 6.244, 1.733], [1.298, 10.655, 7.049], [12.44, 12.972, 2.495], [8.117, 1.206, 9.915], [5.802, 6.454, 8.047], [2.982, 5.209, 3.895], [1.531, 0.199, 9.46], [11.412, 3.828, 3.246], [6.415, 8.578, 9.128], [11.531, 7.25, 0.559], [4.597, 7.135, 3.754], [6.964, 4.68, 9.498], [3.917, 0.24, 8.433], [3.624, 10.946, 8.024]], "S": [[3.767, 3.787, 5.564], [8.784, 10.047, 5.999], [0.765, 10.405, 0.633], [1.127, 11.403, 10.549], [12.068, 1.654, 4.118], [9.066, 6.866, 7.453], [4.035, 10.461, 2.041], [12.522, 2.519, 0.671], [7.967, 2.963, 8.448], [11.773, 12.604, 12.416], [12.872, 5.717, 9.072], [8.802, 1.303, 2.667], [0.571, 3.885, 6.409], [10.888, 11.882, 3.869], [9.161, 7.137, 4.189], [5.645, 0.927, 4.387], [2.38, 6.891, 7.001], [3.188, 4.065, 9.407], [7.151, 3.777, 4.549], [8.936, 0.891, 5.892], [10.399, 4.183, 5.539], [1.405, 12.157, 3.652]], "Sb": [[5.005, 10.328, 5.783], [2.551, 7.848, 10.771], [9.377, 5.592, 0.42], [9.627, 12.15, 9.25], [4.947, 3.819, 11.126], [7.427, 10.821, 7.905]], "Si": [[4.332, 9.541, 9.838], [0.659, 12.078, 12.487], [0.535, 5.865, 7.132], [3.583, 9.323, 3.819], [10.158, 0.607, 4.172], [7.637, 1.703, 4.402], [2.205, 11.517, 1.759], [8.145, 8.035, 5.861], [12.339, 7.357, 6.045], [10.294, 6.286, 5.79], [11.709, 1.522, 12.198], [5.19, 3.011, 4.222]], "Te": [[9.536, 10.119, 11.402], [5.482, 0.732, 10.581], [2.522, 0.303, 0.227], [0.082, 2.326, 10.397], [0.652, 6.013, 0.673], [7.974, 7.993, 1.087], [9.139, 6.062, 10.838], [12.944, 8.167, 3.738], [4.856, 6.607, 12.413], [4.096, 3.656, 2.017], [5.478, 10.606, 11.797], [12.148, 9.349, 7.708], [0.344, 13.07, 7.151], [9.289, 2.172, 12.121]]}}, "structure_relaxed_by_dft": {"cubic_cell_side_angstrom": 13.213, "positions_angstrom": {"Ge": [[3.579, 5.997, 8.925], [1.052, 10.302, 4.333], [13.056, 8.068, 9.826], [5.618, 7.503, 5.926], [0.526, 5.134, 3.164], [11.674, 3.592, 7.908], [7.087, 8.591, 11.634], [11.149, 8.209, 11.489], [1.023, 3.396, 12.982], [6.08, 6.322, 1.655], [1.248, 10.639, 6.848], [12.846, 0.169, 2.471], [8.023, 0.81, 9.729], [5.899, 6.153, 8.076], [3.035, 5.213, 3.703], [1.555, 0.02, 9.395], [11.349, 3.964, 3.394], [6.438, 8.37, 9.153], [11.712, 7.879, 0.804], [4.503, 7.291, 3.615], [7.264, 4.315, 9.482], [3.85, 0.225, 8.279], [3.468, 10.847, 8.085]], "S": [[3.729, 3.797, 5.409], [8.588, 10.01, 6.002], [0.898, 10.616, 0.869], [1.034, 11.296, 10.619], [12.026, 1.803, 4.175], [8.978, 6.877, 7.526], [4.189, 10.664, 2.198], [12.04, 2.924, 0.401], [7.778, 2.409, 8.189], [11.825, 12.684, 12.669], [12.748, 5.741, 9.241], [8.868, 1.391, 2.516], [0.51, 3.707, 6.822], [11.189, 11.99, 3.485], [9.124, 7.117, 4.246], [5.667, 0.915, 4.204], [2.359, 6.721, 7.118], [3.159, 3.819, 9.338], [7.173, 3.753, 4.508], [8.958, 0.684, 5.656], [10.463, 4.219, 5.715], [1.767, 12.624, 3.681]], "Sb": [[4.912, 10.125, 5.943], [2.752, 7.603, 10.928], [9.532, 6.144, 0.766], [9.639, 11.816, 9.151], [4.998, 3.435, 10.965], [7.229, 10.723, 7.96]], "Si": [[4.324, 9.409, 9.85], [0.699, 12.106, 12.541], [0.513, 5.757, 7.341], [3.394, 9.502, 3.901], [10.236, 0.574, 3.951], [7.66, 1.688, 4.263], [2.453, 11.814, 1.822], [7.994, 7.98, 5.894], [12.342, 7.182, 6.139], [10.218, 6.323, 5.898], [11.598, 1.508, 12.07], [5.191, 3.016, 4.103]], "Te": [[9.431, 10.336, 11.546], [5.429, 0.534, 10.577], [2.539, 0.462, 0.085], [0.217, 2.206, 10.411], [0.71, 6.13, 0.617], [7.945, 8.487, 1.051], [9.468, 6.219, 11.148], [12.99, 7.619, 3.772], [5.215, 6.556, 12.253], [4.24, 3.701, 1.858], [5.353, 10.589, 11.844], [12.17, 9.318, 7.499], [0.14, 13.025, 7.234], [9.154, 2.053, 11.799]]}}, "run_times": ["a learned potential's quench at 0.5 K/ps in LAMMPS, 4 melts to a run, 4 runs (399 to 401 atoms): 6,040 to 7,192 s each on 4 vCPUs (AMD EPYC, Intel Xeon).", "a learned potential's quench of 6 small cells in LAMMPS (80 atoms): 229 s on 4 vCPUs (AMD EPYC).", "r²SCAN-D3 relaxation, 6 runs (77 to 82 atoms): 119 to 263 s each on 16 vCPUs (AMD EPYC, Intel Xeon).", "r²SCAN-D3 single point, 6 runs (77 to 82 atoms): 8 to 16 s each on 16 vCPUs (AMD EPYC).", "HSE06 single point, 6 runs (77 to 82 atoms): 24 to 45 s each on 16 vCPUs (AMD EPYC, Intel Xeon)."]}